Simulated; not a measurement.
{"formula": "Hf2Ni2Rh4C", "space_group": "I4/mmm", "property": "orbital make-up of the electronic states", "method": {"name": "r²SCAN, with Löwdin's projections of the states", "program": "our DFT code", "known_error": "In our tests on 61 crystals, our DFT code and VASP agreed within 0.05 eV on a centre and 1 point on a share nine times in ten, but another choice of orbitals often changes a share by 10 to 60% of itself, and typically moves a centre by 0.1 eV, or by 0.3 for an early metal's d and 0.7 for a metal's p."}, "notes": ["Our DFT code projects the states on free atoms' orbitals, made orthogonal by Löwdin's method, and our own script averages over energy, so counts and shares are approximate.", "A shell's centre is the mean energy of the middle 80% of its filled states, over all its element's atoms, and its marks are the means around their 10% and 90% points. Its count includes its share of the bonds, so a formally empty shell has one too.", "Energies are from the Fermi level, and states are counted down to −12 eV, or −17 for Hf 5d and C 2p. A shell may have gaps between its marks, so its centre is a mean and needn't be a level. Weight in a distant band can pull a mark far out, and the centre too.", "Densities of states are of both spins, and are converged to about 5%, except beside narrow peaks and in dips. Those at the Fermi level are averaged over about 0.1 eV, so beside a steep edge they take in its tail.", "The rest of the states lies in shells that aren't named, such as most elements' outer s, or in no orbital, as between the atoms. Most metals' empty p shells aren't projected on, so their neighbours' counts and shares take in part of that weight.", "These states are calculated without spin–orbit coupling, which would split Hf 5d."], "values": {"filled_shells": {"Hf 5d": {"electrons_per_atom": 2.8, "centre_eV": -3.72, "lower_mark_eV": -5.9, "upper_mark_eV": -1.7}, "Ni 3d": {"electrons_per_atom": 8.8, "centre_eV": -2.39, "lower_mark_eV": -4.3, "upper_mark_eV": -1.2}, "Rh 4d": {"electrons_per_atom": 8.2, "centre_eV": -3.49, "lower_mark_eV": -5.8, "upper_mark_eV": -1.4}, "C 2p": {"electrons_per_atom": 3.2, "centre_eV": -6.61, "lower_mark_eV": -7.7, "upper_mark_eV": -2.9}}, "states_at_the_fermi_level_per_eV_per_atom": 0.024, "mean_states_per_eV_per_atom_in_ranges_from_the_fermi_level": {"−1.5 to 0 eV": 0.5, "−0.3 to 0 eV": 0.055, "0 to 0.3 eV": 0.05, "0 to 1.5 eV": 0.57}, "shares_at_the_fermi_level_percent": {"Rh 4d": 56, "Ni 3d": 9, "C 2p": 7, "Hf 5d": 4, "the rest": 23}, "states_at_the_fermi_level_per_eV_per_atom_of_its_element": {"Hf 5d": 0.004, "Ni 3d": 0.01, "Rh 4d": 0.03, "C 2p": 0.016}}, "structure": {"cell": {"a": 5.653, "c": 7.534}, "sites": [["Hf", "4d", 0, 0.5, 0.25], ["Ni", "4e", 0, 0, 0.2508], ["Rh", "8h", 0.2538, 0.2538, 0], ["C", "2a", 0, 0, 0]], "relaxed_in": "r²SCAN", "starting_structure": "a guess, made by putting other elements into another crystal's structure, and relaxing or resizing it with learned potentials"}, "ground_state": {"method": "r²SCAN", "program": "our DFT code", "energy_above_hull_meV_per_atom": 0, "magnetic_order": "none"}, "notes_on_the_results": {"notes": ["Within 1.5 eV of the Fermi level the density of states, per eV and atom and averaged over about 0.1 eV, is highest (1.08) at the upper end of that range. Within 1.5 eV of the Fermi level it is lowest (0.017) at +0.05 eV."]}, "run_times": {"this_property": ["Our DFT code, r²SCAN single point with density of states (9 atoms, 9×9×9 k-mesh, 17×17×17 k-mesh for the density of states): 32 s on 16 vCPUs (AMD EPYC)."]}}